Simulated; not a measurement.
{"material": "Fm-3m ThP(100) on P4/nmm BiOBr(001)", "family": "metals on semiconductors and insulators", "design": {"substrate": "BiOBr", "film": "ThP", "fit": 1}, "method": "One abrupt interface between two stoichiometric slabs in vacuum, at 0 K, with the film strained to the substrate. Indices are on the axes of each space group's standard setting. Each crystal was relaxed beforehand in r²SCAN+rVV10 in VASP. The learned potential PET-MAD ranked its faces and endings, and with D3 chose the arrangement, and but for magnetic metals and some other magnets set the film's thinning and inner displacements and each slab's far face, which DFT holds as they are. r²SCAN+rVV10 in our DFT code (PAW, 480 eV, dipole correction) relaxed up to 6 Å on each side of the interface, and the same atoms of each slab alone, for up to three pairs of endings. The values are those of the pair with the highest work of separation less the cost of its two cuts, which is the potential's less what the bare slabs gain in DFT. Band edges are those of the unstrained bulk crystals in HSE06, plus any spin–orbit shift, lined up by the atoms' potentials in each slab's middle, and followed to the interface along any field there. The spin–orbit shifts of BiOBr are HSE06's own, on that build. They're how far the whole zone's edges move, against the mean potential, when the coupling is turned on.", "check_against_measurements": {"summary": "The barriers were compared with published measurements on 249 pairs, whatever face was measured and with a pair's two barriers related by its measured gap, and were 0.45 eV off for electrons and 0.53 for holes (root mean square), with the largest misses on wide gaps. Their differences between two substrates under one metal beat predicting none, though for electrons only narrowly without the gaps of over 5 eV, but those between two metals on one substrate didn't: they were 0.44 eV off against 0.38, though 70% of those measured at 0.2 eV or more had the right sign. The works were compared with those of 62 pairs, mostly from liquid drops on ceramics or glass and then raised by 28% (the median by which the solid metals' calculated surface energies exceed their liquids' measured surface tensions), and were 0.76 J/m² too high on average, most of all on nitrides, SiC and diamond, and their differences were worse than predicting none (1.04 against 0.54 J/m²). The dipole is unchecked. Where two metals' barriers were calculated to differ by 0.65 eV or more, the measured difference was typically a third of that, so a ranking of metals is the calculation's, and may not hold in real contacts. The 25 electron barriers that were calculated at 0.6 eV or less, with 1.5 eV or more for holes, were 0.5 eV too low on average. About a fifth of the library was added after this comparison: most of its magnets, ordered alloys and semimetals, every crystal of over 24 atoms, and those with Pr, Nd or a noble gas. Eleven electron barriers with those metals, seven of them Cr's, were then 0.77 eV off, or 0.43 without Cr on BN, which was 2.2 eV too low. Three more were stopped unfinished.", "properties": {"electron barrier": {"bar": "missed, with an error in a change of substrate of 0.63 eV, against a bar of 0.40 and 1.31 for predicting no change", "least_change_taken_as_resolved": "0.65 eV"}, "hole barrier": {"bar": "missed, with an error in a change of substrate of 0.80 eV, against a bar of 0.40 and 1.71 for predicting no change", "least_change_taken_as_resolved": "0.8 eV"}}, "failed": {"a barrier's change between two metals on one substrate": "an error of 0.44 eV, against a bar of 0.40 and 0.38 for predicting no change", "work of separation": "an error in a change of 1.04 J/m², against a bar of 0.45 and 0.54 for predicting no change"}}, "known_limit": "Against measurements of liquid metals on crystals with a gap, this method's works of separation did worse than predicting no change. They are those of ideal, clean faces, and can be many times the measured ones, above all on diamond, SiC and nitrides.", "warnings": ["Nothing tests how far the two crystals would react in time, or whether this interface could be grown. Other faces, endings or oxygen contents can give very different values."], "caution": "Some of these results are doubtful; see the notes after them.", "substrate": {"formula": "BiOBr", "space_group": "P4/nmm", "lattice_lengths_A": [3.926, 3.926, 8.146], "face": "(001)", "cells_in_the_ending": 1, "outer_planes_before_relaxing": "Br, Bi at 1.5 Å, O₂ at 2.8 Å", "on_the_relaxed_bare_face": "each element's outermost atom lies at a depth of 0.0 Å for Br, 1.6 Å for Bi and 2.8 Å for O", "hse06_gap_eV": 2.68, "r2scan_rvv10_gap_without_spin_orbit_coupling_eV": 2.52, "spin_orbit_coupling_included": true, "bare_ionisation_energy_eV": 7.82, "bare_electron_affinity_eV": 5.14}, "film": {"formula": "ThP", "space_group": "Fm-3m", "lattice_lengths_A": [5.854, 5.854, 5.854], "face": "(100)", "cells_in_the_ending": 1, "outer_planes_before_relaxing": "ThP, ThP at 2.9 Å", "on_the_relaxed_bare_face": "each element's outermost atom lies at a depth of 0.0 Å for P and 0.2 Å for Th", "note": "The lattice lengths are the unstrained crystal's, and the bare levels the strained film's.", "bare_work_function_eV": 2.88}, "fit": "8 cells of ThP(100) on 9 of BiOBr(001), with [010] along [100], in 138.7 Å² and 226 atoms; the film is strained by +0.6% and +0.6% in the plane and +0.1% along its normal", "values": {"electron_barrier_eV": null, "hole_barrier_eV": null, "work_of_separation_J_per_m2": 0.55, "shortest_distance_across_A": 3.08, "interface_dipole_eV": null}, "standard_errors": {"electron_barrier_eV": null, "hole_barrier_eV": null, "interface_dipole_eV": null}, "definitions": {"electron_barrier_eV": "The substrate's conduction edge less the Fermi level.", "hole_barrier_eV": "The Fermi level less the substrate's valence edge.", "work_of_separation_J_per_m2": "The energy to part the interface into two relaxed slabs, with the film still strained.", "shortest_distance_across_A": "The shortest distance between an atom of the substrate and one of the film.", "interface_dipole_eV": "How far joining raises the film's levels against the substrate's, from where a common vacuum level puts them.", "standard_errors": "Rough allowances for tied endings, a field in a slab, charge in r²SCAN's bands or a semimetal's gap on the k-mesh. They aren't statistical, and leave out the method's own error."}, "search": ["the learned potential PET-MAD, with D3's dispersion, relaxed 32 placings, and has a work of separation of 0.72 J/m² for this one", "BiOBr ends, before relaxing and in one cell of its face, in Br, Bi at 1.5 Å, O₂ at 2.8 Å", "ThP ends, before relaxing and in one cell of its face, in ThP, ThP at 2.9 Å"], "other_endings": [], "bonding": "shortest distance across 3.08 Å (Th–Br, the film's atom first); contacts within 1.17 times their covalent radii and 0.7 Å of both atoms' shortest: Th–Br 6.5 per nm² at 3.08–3.61 Å", "structure": {"cell_A": [[11.777, 0.0, 0.0], [0.0, 11.777, 0.0], [0.0, 0.0, 48.0]], "symbols": "Br Bi O O Bi Br Br Bi O O Bi Br Br Bi O O Bi Br Br Bi O O Bi Br Br Bi O O Bi Br Br Bi O O Bi Br Br Bi O O Bi Br Br Bi O O Bi Br Br Bi O O Bi Br Br Bi O O Bi Br Br Bi O O Bi Br Br Bi O O Bi Br Br Bi O O Bi Br Br Bi O O Bi Br Br Bi O O Bi Br Br Bi O O Bi Br Br Bi O O Bi Br Br Bi O O Bi Br Br Bi O O Bi Br Br Bi O O Bi Br Br Bi O O Bi Br Br Bi O O Bi Br Br Bi O O Bi Br Br Bi O O Bi Br Br Bi O O Bi Br Br Bi O O Bi Br Br Bi O O Bi Br Th P Th P Th P Th P Th P Th P Th P Th P Th P Th P Th P Th P Th P Th P Th P Th P Th P Th P Th P Th P Th P Th P Th P Th P Th P Th P Th P Th P Th P Th P Th P Th P", "substrate_atoms": 162, "positions_from_the_learned_potential_A": [[1.96, 0.0, 7.1], [11.77, 1.96, 8.69], [11.77, 0.0, 9.93], [1.96, 1.96, 9.93], [1.96, 0.0, 11.18], [0.0, 1.96, 12.72], [1.96, 0.0, 15.27], [0.0, 1.96, 16.82], [0.0, 0.0, 18.07], [1.96, 1.96, 18.07], [1.96, 0.0, 19.32], [0.0, 1.96, 20.87], [1.96, 0.0, 23.42], [11.77, 1.97, 24.87], [0.01, 0.0, 26.16], [1.96, 1.96, 26.16], [1.95, 0.01, 27.32], [0.1, 1.87, 29.14], [1.96, 3.93, 7.1], [11.77, 5.89, 8.69], [11.77, 3.93, 9.93], [1.96, 5.89, 9.93], [1.96, 3.93, 11.18], [0.0, 5.89, 12.72], [1.96, 3.93, 15.27], [0.0, 5.89, 16.82], [0.0, 3.93, 18.07], [1.96, 5.89, 18.07], [1.96, 3.93, 19.32], [0.0, 5.89, 20.87], [1.96, 3.93, 23.42], [11.77, 5.89, 24.87], [11.75, 3.93, 26.18], [1.96, 5.9, 26.15], [1.99, 3.93, 27.34], [0.1, 5.98, 29.13], [1.96, 7.86, 7.1], [11.77, 9.81, 8.69], [11.77, 7.85, 9.93], [1.96, 9.82, 9.93], [1.96, 7.85, 11.18], [0.0, 9.81, 12.72], [1.96, 7.85, 15.27], [0.0, 9.81, 16.82], [0.0, 7.85, 18.07], [1.96, 9.81, 18.07], [1.96, 7.85, 19.32], [0.0, 9.81, 20.87], [1.96, 7.85, 23.42], [0.0, 9.82, 24.85], [0.01, 7.85, 26.15], [1.96, 9.82, 26.17], [1.96, 7.84, 27.32], [11.61, 9.81, 29.02], [5.88, 0.0, 7.1], [3.92, 1.96, 8.69], [3.92, 0.0, 9.93], [5.89, 1.96, 9.93], [5.89, 0.0, 11.18], [3.93, 1.96, 12.72], [5.89, 0.0, 15.27], [3.93, 1.96, 16.82], [3.93, 0.0, 18.07], [5.89, 1.96, 18.07], [5.89, 0.0, 19.32], [3.93, 1.96, 20.87], [5.89, 0.0, 23.42], [3.92, 1.96, 24.85], [3.92, 0.0, 26.17], [5.89, 1.96, 26.16], [5.9, 0.01, 27.32], [3.93, 2.13, 29.01], [5.88, 3.93, 7.1], [3.92, 5.89, 8.69], [3.92, 3.93, 9.93], [5.89, 5.89, 9.93], [5.89, 3.93, 11.18], [3.93, 5.89, 12.72], [5.89, 3.93, 15.27], [3.93, 5.89, 16.82], [3.93, 3.93, 18.07], [5.89, 5.89, 18.07], [5.89, 3.93, 19.32], [3.93, 5.89, 20.87], [5.89, 3.93, 23.42], [3.92, 5.9, 24.85], [3.92, 3.93, 26.13], [5.89, 5.9, 26.15], [5.86, 3.93, 27.34], [3.93, 5.72, 29.0], [5.88, 7.86, 7.1], [3.92, 9.81, 8.69], [3.92, 7.85, 9.93], [5.89, 9.82, 9.93], [5.89, 7.85, 11.18], [3.93, 9.81, 12.72], [5.89, 7.85, 15.27], [3.93, 9.81, 16.82], [3.93, 7.85, 18.07], [5.89, 9.81, 18.07], [5.89, 7.85, 19.32], [3.93, 9.81, 20.87], [5.89, 7.85, 23.42], [3.92, 9.82, 24.87], [3.93, 7.85, 26.17], [5.89, 9.82, 26.17], [5.9, 7.85, 27.32], [3.94, 9.81, 29.1], [9.81, 0.0, 7.1], [7.85, 1.96, 8.69], [7.85, 0.0, 9.93], [9.81, 1.96, 9.93], [9.81, 0.0, 11.18], [7.85, 1.96, 12.72], [9.81, 0.0, 15.27], [7.85, 1.96, 16.82], [7.85, 0.0, 18.07], [9.81, 1.96, 18.07], [9.81, 0.0, 19.32], [7.85, 1.96, 20.87], [9.81, 0.0, 23.42], [7.85, 1.97, 24.87], [7.85, 0.0, 26.15], [9.81, 1.99, 26.18], [9.81, 11.76, 27.34], [7.77, 1.86, 29.13], [9.81, 3.93, 7.1], [7.85, 5.89, 8.69], [7.85, 3.93, 9.93], [9.81, 5.89, 9.93], [9.81, 3.93, 11.18], [7.85, 5.89, 12.72], [9.81, 3.93, 15.27], [7.85, 5.89, 16.82], [7.85, 3.93, 18.07], [9.81, 5.89, 18.07], [9.81, 3.93, 19.32], [7.85, 5.89, 20.87], [9.81, 3.93, 23.42], [7.86, 5.89, 24.87], [7.87, 3.93, 26.18], [9.82, 5.87, 26.18], [9.81, 3.93, 27.32], [7.76, 5.99, 29.13], [9.81, 7.86, 7.1], [7.85, 9.81, 8.69], [7.85, 7.85, 9.93], [9.81, 9.82, 9.93], [9.81, 7.85, 11.18], [7.85, 9.81, 12.72], [9.81, 7.85, 15.27], [7.85, 9.81, 16.82], [7.85, 7.85, 18.07], [9.81, 9.81, 18.07], [9.81, 7.85, 19.32], [7.85, 9.81, 20.87], [9.81, 7.85, 23.42], [7.85, 9.82, 24.85], [7.85, 7.85, 26.15], [9.82, 9.82, 26.13], [9.81, 7.88, 27.34], [8.02, 9.82, 29.0], [9.84, 0.96, 40.69], [9.84, 3.91, 40.9], [9.84, 3.91, 37.91], [9.84, 0.97, 37.92], [9.84, 0.96, 35.04], [9.84, 3.91, 34.98], [9.84, 3.9, 32.19], [9.84, 0.94, 32.1], [3.95, 0.96, 40.69], [3.95, 3.91, 40.9], [3.95, 3.91, 37.91], [3.95, 0.97, 37.92], [3.95, 0.97, 35.05], [3.95, 3.91, 34.92], [3.95, 3.9, 32.04], [3.95, 0.93, 32.15], [6.9, 9.79, 40.69], [6.9, 0.96, 40.9], [6.9, 0.97, 37.91], [6.89, 9.8, 37.92], [6.9, 9.8, 35.05], [6.89, 0.97, 34.97], [6.91, 0.97, 32.12], [6.87, 9.79, 32.15], [9.84, 6.85, 40.69], [9.84, 9.8, 40.9], [9.84, 9.8, 37.91], [9.84, 6.86, 37.92], [9.84, 6.86, 35.03], [9.84, 9.8, 34.92], [9.84, 9.79, 32.04], [9.84, 6.87, 32.1], [1.01, 9.79, 40.69], [1.01, 0.96, 40.9], [1.01, 0.97, 37.91], [1.01, 9.8, 37.92], [1.0, 9.8, 35.05], [1.0, 0.97, 34.96], [0.99, 0.98, 32.12], [1.03, 9.79, 32.15], [3.95, 6.85, 40.69], [3.95, 9.8, 40.9], [3.95, 9.8, 37.91], [3.95, 6.86, 37.92], [3.95, 6.85, 35.05], [3.95, 9.8, 35.0], [3.95, 9.79, 32.18], [3.95, 6.87, 32.15], [6.9, 3.91, 40.69], [6.9, 6.85, 40.9], [6.9, 6.86, 37.91], [6.89, 3.91, 37.92], [6.89, 3.91, 35.03], [6.89, 6.85, 34.97], [6.91, 6.83, 32.13], [6.87, 3.9, 32.1], [1.01, 3.91, 40.69], [1.01, 6.85, 40.9], [1.01, 6.86, 37.91], [1.01, 3.91, 37.92], [1.01, 3.91, 35.04], [1.0, 6.85, 34.96], [0.99, 6.83, 32.12], [1.02, 3.9, 32.1]], "relaxed_positions_A": [[1.96, 0.0, 7.1], [11.77, 1.96, 8.69], [11.77, 0.0, 9.93], [1.96, 1.96, 9.93], [1.96, 0.0, 11.18], [0.0, 1.96, 12.72], [1.96, 0.0, 15.27], [0.0, 1.96, 16.82], [0.0, 0.0, 18.07], [1.96, 1.96, 18.07], [1.96, 0.0, 19.32], [0.0, 1.96, 20.87], [1.96, 0.0, 23.42], [11.78, 1.96, 24.92], [0.0, 0.0, 26.18], [1.96, 1.96, 26.18], [1.95, 0.01, 27.36], [0.07, 1.9, 29.13], [1.96, 3.93, 7.1], [11.77, 5.89, 8.69], [11.77, 3.93, 9.93], [1.96, 5.89, 9.93], [1.96, 3.93, 11.18], [0.0, 5.89, 12.72], [1.96, 3.93, 15.27], [0.0, 5.89, 16.82], [0.0, 3.93, 18.07], [1.96, 5.89, 18.07], [1.96, 3.93, 19.32], [0.0, 5.89, 20.87], [1.96, 3.93, 23.42], [11.78, 5.89, 24.91], [11.76, 3.93, 26.19], [1.96, 5.89, 26.18], [1.98, 3.93, 27.39], [0.07, 5.95, 29.13], [1.96, 7.86, 7.1], [11.77, 9.81, 8.69], [11.77, 7.85, 9.93], [1.96, 9.82, 9.93], [1.96, 7.85, 11.18], [0.0, 9.81, 12.72], [1.96, 7.85, 15.27], [0.0, 9.81, 16.82], [0.0, 7.85, 18.07], [1.96, 9.81, 18.07], [1.96, 7.85, 19.32], [0.0, 9.81, 20.87], [1.96, 7.85, 23.42], [-0.0, 9.81, 24.91], [0.0, 7.85, 26.18], [1.96, 9.82, 26.19], [1.95, 7.84, 27.36], [11.64, 9.82, 29.02], [5.88, 0.0, 7.1], [3.92, 1.96, 8.69], [3.92, 0.0, 9.93], [5.89, 1.96, 9.93], [5.89, 0.0, 11.18], [3.93, 1.96, 12.72], [5.89, 0.0, 15.27], [3.93, 1.96, 16.82], [3.93, 0.0, 18.07], [5.89, 1.96, 18.07], [5.89, 0.0, 19.32], [3.93, 1.96, 20.87], [5.89, 0.0, 23.42], [3.93, 1.97, 24.91], [3.93, 0.0, 26.19], [5.89, 1.96, 26.18], [5.9, 0.01, 27.36], [3.93, 2.1, 29.02], [5.88, 3.93, 7.1], [3.92, 5.89, 8.69], [3.92, 3.93, 9.93], [5.89, 5.89, 9.93], [5.89, 3.93, 11.18], [3.93, 5.89, 12.72], [5.89, 3.93, 15.27], [3.93, 5.89, 16.82], [3.93, 3.93, 18.07], [5.89, 5.89, 18.07], [5.89, 3.93, 19.32], [3.93, 5.89, 20.87], [5.89, 3.93, 23.42], [3.93, 5.89, 24.91], [3.93, 3.93, 26.16], [5.89, 5.89, 26.18], [5.87, 3.93, 27.39], [3.93, 5.76, 29.0], [5.88, 7.86, 7.1], [3.92, 9.81, 8.69], [3.92, 7.85, 9.93], [5.89, 9.82, 9.93], [5.89, 7.85, 11.18], [3.93, 9.81, 12.72], [5.89, 7.85, 15.27], [3.93, 9.81, 16.82], [3.93, 7.85, 18.07], [5.89, 9.81, 18.07], [5.89, 7.85, 19.32], [3.93, 9.81, 20.87], [5.89, 7.85, 23.42], [3.93, 9.81, 24.92], [3.93, 7.85, 26.19], [5.89, 9.82, 26.19], [5.9, 7.84, 27.36], [3.93, 9.81, 29.12], [9.81, 0.0, 7.1], [7.85, 1.96, 8.69], [7.85, 0.0, 9.93], [9.81, 1.96, 9.93], [9.81, 0.0, 11.18], [7.85, 1.96, 12.72], [9.81, 0.0, 15.27], [7.85, 1.96, 16.82], [7.85, 0.0, 18.07], [9.81, 1.96, 18.07], [9.81, 0.0, 19.32], [7.85, 1.96, 20.87], [9.81, 0.0, 23.42], [7.85, 1.96, 24.91], [7.85, 0.0, 26.18], [9.81, 1.98, 26.19], [9.81, 11.76, 27.39], [7.79, 1.89, 29.13], [9.81, 3.93, 7.1], [7.85, 5.89, 8.69], [7.85, 3.93, 9.93], [9.81, 5.89, 9.93], [9.81, 3.93, 11.18], [7.85, 5.89, 12.72], [9.81, 3.93, 15.27], [7.85, 5.89, 16.82], [7.85, 3.93, 18.07], [9.81, 5.89, 18.07], [9.81, 3.93, 19.32], [7.85, 5.89, 20.87], [9.81, 3.93, 23.42], [7.85, 5.89, 24.91], [7.87, 3.93, 26.19], [9.81, 5.88, 26.19], [9.82, 3.93, 27.34], [7.79, 5.96, 29.13], [9.81, 7.86, 7.1], [7.85, 9.81, 8.69], [7.85, 7.85, 9.93], [9.81, 9.82, 9.93], [9.81, 7.85, 11.18], [7.85, 9.81, 12.72], [9.81, 7.85, 15.27], [7.85, 9.81, 16.82], [7.85, 7.85, 18.07], [9.81, 9.81, 18.07], [9.81, 7.85, 19.32], [7.85, 9.81, 20.87], [9.81, 7.85, 23.42], [7.85, 9.81, 24.91], [7.85, 7.85, 26.18], [9.81, 9.81, 26.16], [9.81, 7.87, 27.39], [7.99, 9.82, 29.0], [9.84, 0.95, 40.73], [9.84, 3.9, 40.94], [9.84, 3.91, 37.96], [9.84, 0.96, 37.97], [9.84, 0.96, 35.09], [9.84, 3.91, 35.03], [9.84, 3.91, 32.24], [9.84, 0.94, 32.13], [3.95, 0.95, 40.73], [3.95, 3.9, 40.94], [3.95, 3.91, 37.96], [3.95, 0.96, 37.97], [3.95, 0.96, 35.11], [3.95, 3.91, 34.96], [3.95, 3.91, 32.1], [3.95, 0.94, 32.2], [6.89, 9.79, 40.73], [6.9, 0.96, 40.94], [6.89, 0.96, 37.96], [6.89, 9.79, 37.97], [6.89, 9.8, 35.11], [6.89, 0.96, 35.0], [6.92, 0.98, 32.17], [6.87, 9.79, 32.2], [9.84, 6.84, 40.73], [9.84, 9.79, 40.94], [9.84, 9.8, 37.96], [9.84, 6.85, 37.97], [9.84, 6.85, 35.09], [9.84, 9.8, 34.96], [9.84, 9.8, 32.1], [9.84, 6.87, 32.14], [1.01, 9.79, 40.73], [1.01, 0.96, 40.94], [1.01, 0.96, 37.96], [1.0, 9.79, 37.97], [1.01, 9.8, 35.11], [1.01, 0.96, 35.0], [0.98, 0.98, 32.17], [1.03, 9.79, 32.2], [3.95, 6.84, 40.73], [3.95, 9.79, 40.94], [3.95, 9.8, 37.96], [3.95, 6.85, 37.97], [3.95, 6.85, 35.11], [3.95, 9.8, 35.04], [3.95, 9.8, 32.2], [3.95, 6.87, 32.2], [6.89, 3.9, 40.73], [6.9, 6.84, 40.94], [6.89, 6.85, 37.96], [6.89, 3.9, 37.97], [6.9, 3.91, 35.09], [6.89, 6.85, 35.0], [6.92, 6.83, 32.17], [6.87, 3.91, 32.14], [1.01, 3.9, 40.73], [1.01, 6.84, 40.94], [1.01, 6.85, 37.96], [1.0, 3.9, 37.97], [1.0, 3.91, 35.09], [1.01, 6.85, 35.0], [0.98, 6.83, 32.17], [1.03, 3.91, 32.13]], "largest_force_eV_per_A": 0.018}, "notes_on_the_results": {"warnings": ["The Fermi level has reached r²SCAN's own conduction band, whose carriers hold it back, so the barriers are less sure. The edges are read just behind the relaxed atoms.", "The comparison with measurements had no search of the whole zone, and took every spin–orbit shift from r²SCAN, so it doesn't test how the edges of BiOBr are found here."], "why_null": "Values of electron_barrier_eV, hole_barrier_eV and interface_dipole_eV that aren't known to be sound are left out."}, "run_times": ["structure search with the learned potential PET-MAD and D3 (226 atoms): 518 s on 16 vCPUs (AMD EPYC).", "r²SCAN+rVV10 potentials and edges of a bulk crystal in our DFT code (6 atoms): 6 s on 16 vCPUs (AMD EPYC).", "HSE06 band edges of a bulk crystal in our DFT code (6 atoms): 8 s on 16 vCPUs (AMD EPYC).", "r²SCAN+rVV10 relaxation of a slab in our DFT code, 3 runs (64 to 226 atoms): 83 to 1,051 s each on 16 vCPUs (Intel Xeon).", "r²SCAN+rVV10 single point of a slab in our DFT code, 2 runs (162 to 226 atoms): 385 to 611 s each on 60 vCPUs (Intel Xeon).", "r²SCAN+rVV10 single point of a slab in our DFT code (64 atoms): 150 s on 16 vCPUs (Intel Xeon).", "HSE06 band edges of BiOBr, at listed points and over the zone, in our DFT code (6 atoms): 13 s on 16 vCPUs (AMD EPYC).", "HSE06 band edges of BiOBr over the zone, without and with spin–orbit coupling, each started from r²SCAN, in our DFT code (6 atoms): 175 s on 16 vCPUs (Intel Xeon)."]}